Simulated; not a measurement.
{"formula": "Pd9Cu3B5", "space_group": "P-62m", "property": "orbital make-up of the electronic states", "method": {"name": "r²SCAN, with Löwdin's projections of the states", "program": "our DFT code", "known_error": "In our tests on 61 crystals, our DFT code and VASP agreed within 0.05 eV on a centre and 1 point on a share nine times in ten, but another choice of orbitals often changes a share by 10 to 60% of itself, and typically moves a centre by 0.1 eV, or by 0.3 for an early metal's d and 0.7 for a metal's p."}, "notes": ["Our DFT code projects the states on free atoms' orbitals, made orthogonal by Löwdin's method, and our own script averages over energy, so counts and shares are approximate.", "A shell's centre is the mean energy of the middle 80% of its filled states, over all its element's atoms, and its marks are the means around their 10% and 90% points. Its count includes its share of the bonds, so a formally empty shell has one too.", "Energies are from the Fermi level, and states are counted down to −12 eV, or −17 for B 2p. A shell may have gaps between its marks, so its centre is a mean and needn't be a level. Weight in a distant band can pull a mark far out, and the centre too.", "Densities of states are of both spins, and are converged to about 5%, except beside narrow peaks and in dips. Those at the Fermi level are averaged over about 0.1 eV, so beside a steep edge they take in its tail.", "The rest of the states lies in shells that aren't named, such as most elements' outer s, or in no orbital, as between the atoms. Most metals' empty p shells aren't projected on, so their neighbours' counts and shares take in part of that weight."], "values": {"filled_shells": {"Pd 4d": {"electrons_per_atom": 9.1, "centre_eV": -3.93, "lower_mark_eV": -6.4, "upper_mark_eV": -1.7}, "Cu 3d": {"electrons_per_atom": 9.8, "centre_eV": -2.29, "lower_mark_eV": -4.1, "upper_mark_eV": -1.3}, "B 2p": {"electrons_per_atom": 2.4, "centre_eV": -4.62, "lower_mark_eV": -7.0, "upper_mark_eV": -0.8}}, "states_at_the_fermi_level_per_eV_per_atom": 0.24, "mean_states_per_eV_per_atom_in_ranges_from_the_fermi_level": {"−1.5 to 0 eV": 0.53, "−0.3 to 0 eV": 0.25, "0 to 0.3 eV": 0.23, "0 to 1.5 eV": 0.27}, "shares_at_the_fermi_level_percent": {"Pd 4d": 34, "B 2p": 30, "Cu 3d": 8, "the rest": 28}, "states_at_the_fermi_level_per_eV_per_atom_of_its_element": {"Pd 4d": 0.15, "Cu 3d": 0.1, "B 2p": 0.24}}, "structure": {"cell": {"a": 8.972, "c": 2.923}, "sites": [["Pd", "3f", 0.1767, 0, 0], ["Pd", "6k", 0.1949, 0.7338, 0.5], ["Cu", "3f", 0.4568, 0, 0], ["B", "2c", "1/3", "2/3", 0], ["B", "3g", 0.8137, 0, 0.5]], "relaxed_in": "r²SCAN", "starting_structure": "a guess, made by putting other elements into another crystal's structure, and relaxing or resizing it with learned potentials"}, "ground_state": {"method": "r²SCAN", "program": "our DFT code", "energy_above_hull_meV_per_atom": 98, "magnetic_order": "none"}, "notes_on_the_results": {"notes": ["Within 1.5 eV of the Fermi level the density of states, per eV and atom and averaged over about 0.1 eV, is highest (1.72) at the lower end of that range. Within 1.5 eV of the Fermi level it is lowest (0.22) at +0.10 eV."]}, "run_times": {"this_property": ["Our DFT code, r²SCAN single point with density of states (17 atoms, 300 k-points, 1,782-point k-mesh for the density of states): 1.8 min on 16 vCPUs (Intel Xeon)."]}}